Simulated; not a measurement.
{"formula": "La2Ni9Si", "space_group": "Cmmm", "property": "magnetic ground state among collinear orders", "method": {"name": "r²SCAN", "program": "dft", "known_error": "On metals of V to Ni other than oxides and halides in our tests, it told rightly whether a magnet has a net moment or is an antiferromagnet in 82 of 96, made strong magnets' net moments 14% too large on average, and gave moments to 13 of 22 that have no magnetic order. Its competing phases and elements may have used any of our builds. Put on one zero, their energies agreed within 0.13 meV per atom in nine of ten, but about one magnetic run in fifty ended in another state."}, "notes": ["The moments are spins alone, and a site's is that within a sphere whose radius is about 0.4 of its atom's shortest bond.", "A label such as Ni1 counts that element's sites, in the structure's order.", "Moments that are too large can reverse the polarisation's sign, as they do in iron.", "In our tests r²SCAN made most magnetic metals' net moments too large, a few by over half. A weak moment can be several times too large, and even a large one may not be real."], "caution": "Some of these results are doubtful; see the notes after them.", "structure": {"cell": {"a": 5.088, "b": 8.367, "c": 7.898}, "sites": [["La", "4k", 0, 0, 0.2407], ["Ni", "2b", 0.5, 0, 0], ["Ni", "4e", 0.25, 0.25, 0], ["Ni", "4f", 0.25, 0.25, 0.5], ["Ni", "8n", 0, 0.339, 0.2517], ["Si", "2c", 0.5, 0, 0.5]], "relaxed_in": "r²SCAN", "starting_structure": "a guess, made by putting other elements into another crystal's structure, and relaxing or resizing it with learned potentials"}, "values": {"magnetic_order": "ferromagnetic", "kind_of_order_is_decided_in_this_method": true, "net_moment_μB_per_formula_unit": 1.44, "magnetisation_T": 0.1, "site_moments_μB": {"La": -0.03, "Ni1": 0.36, "Ni2": 0.28, "Ni3": 0.16, "Ni4": 0.15}, "spin_polarisation_at_fermi_level_percent": -49, "list_of_orders": [{"order": "parallel spins", "energy_meV_per_magnetic_atom": 0}, {"order": "no moments", "energy_meV_per_magnetic_atom": 11.0}]}, "ground_state": {"method": "r²SCAN", "program": "dft", "energy_above_hull_meV_per_atom": 2}, "notes_on_the_results": {"notes": ["By their coarse meshes of k-points, the list's energies can be several meV off.", "The polarisation is averaged over about 0.1 eV, and is negative since it favours the minority spin.", "DFT often gives a metal weak moments that the real one lacks, so this one's may not be real.", "This is the lowest state found from seven collinear starts. The list's distances and energies, per magnetic atom, are from rougher runs with fewer k-points, on the structure relaxed from parallel spins. With the full k-points, and relaxed only where that promised a gain, the best other state lies 9.9 meV per magnetic atom higher. The atoms that count as magnetic here are 1/3 of the Ni."]}}